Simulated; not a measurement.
{"property": "wetting of a surface by a metal: the energies of its first pseudomorphic layers", "metal": "Pb", "substrate": "bare ZrN(100)", "series": ["Whole layers on bare ZrN(100), by the metal", "Whole layers of Pb, by the substrate"], "slab": "The slab was cut from the bulk crystal, with 8 atomic layers. The lowest 2 are held at the bulk's places. Its cell has 16 atoms. ", "method": "Plane-wave PAW DFT, with a dipole correction, a 15×15 k-mesh and 0.15 eV of Gaussian smearing, from which the energies are extrapolated to none. r²SCAN+rVV10 (cutoff 510 eV) chose the structures. PBEsol (510 eV), rev-vdW-DF2 (510 eV) and RPBE (510 eV) relaxed those again wherever they give a value, with no wider search. All are on r²SCAN+rVV10's lattice. In the DFT code each final energy had a search for lower electronic states with collinear spins, which doesn't try every magnetic order. There is no spin–orbit, zero-point or thermal term, and no vibrations were calculated. The free atom is in each method's lowest state, which needn't be the real atom's.", "search": "Each layer has one atom in the face's smallest cell. It was relaxed from several symmetric places on each of the lowest stacks so far. Each method then relaxed the best again from a shifted start with no symmetry, while the other places may be saddles. The face's smallest cell allows nothing with a longer period, such as a slightly denser or looser layer, a dislocation, a ripple, or an alloy or antiferromagnetic order within a layer, any of which could lie lower. The clean face is unreconstructed too, which favours wetting where the real one reconstructs.", "definitions": "A layer's energy is the best stack's with it less the best without it, for each atom, over the unstrained bulk metal. If the first is negative, a whole layer is lower than large islands on this bare surface, so the metal wets it in equilibrium. If it's positive, this pseudomorphic layer alone doesn't wet.", "known_errors": "This method missed our own mark against measurements. In r²SCAN+rVV10 the first layer's sign gave the observed growth in 29 of 35 pairs, and wrongly said 'wets' in 1 and 'does not wet' in 5, while guessing that metals alone are wetted gets 29. Most of the latter misses are cobalt's. Real growth needn't be in equilibrium, and no nitride or carbide was among those pairs. On twelve of their own faces, metals' layers, which should be zero, were within 0.04 eV of it (about 1% of their cohesive energies). The smallest cell can hold a layer that isn't stable. ", "doubts": ["Some of these results are doubtful; see the notes after them."], "layers'_energies_over_the_bulk_metal_eV": {"layer 1": {"r²SCAN+rVV10": -0.02, "PBEsol": 0.07, "rev-vdW-DF2": 0.04, "RPBE": 0.16}, "layer 2": {"r²SCAN+rVV10": -0.06, "PBEsol": 0.05, "rev-vdW-DF2": 0.04, "RPBE": 0.06}, "layer 3": {"r²SCAN+rVV10": 0.11, "PBEsol": 0.04, "rev-vdW-DF2": 0.07, "RPBE": 0.09}}, "agreement_on_the_sign": {"layer 1": "too close to tell, as a value is within 0.04 eV of zero", "layer 2": "the methods disagree", "layer 3": "too close to tell, as a value is within 0.04 eV of zero"}, "first_layer's_change_of_the_surface_energy_J_per_m2": {"r²SCAN+rVV10": -0.04, "PBEsol": 0.1, "rev-vdW-DF2": 0.06, "RPBE": 0.25}, "first_layer's_binding_against_free_atoms_eV": {"r²SCAN+rVV10": 3.13, "PBEsol": 3.28, "rev-vdW-DF2": 3.11, "RPBE": 2.34}, "free_atom's_unpaired_electrons": {"r²SCAN+rVV10": 2.0, "PBEsol": 2.0, "rev-vdW-DF2": 2.0, "RPBE": 2.0}, "bulk_metal_cohesive_energy_eV": {"r²SCAN+rVV10": 3.1, "PBEsol": 3.35, "rev-vdW-DF2": 3.15, "RPBE": 2.5}, "in_r²SCAN+rVV10": {"surface_cell_ang": [[2.693, -1.795], [1.795, 2.693]], "bulk_metal": "fcc, with a = 4.953 Å", "principal_strains_of_the_layers_percent": {"against its own fcc (100)": [-7.6, -7.6]}, "clean_slab": {"work_function_eV": 2.23}, "with 1 layer": {"neighbours_beneath_from_the_first_layer_up": ["1 N at 2.78 Å, and straight above N at a depth of 2.78 Å"], "top_layer's_other_places_over_this_one_eV": {"2 Zr at 3.46 Å and 2 N at 3.52 Å": 0.07, "1 Zr at 3.25 Å, and straight above Zr at a depth of 3.25 Å": 0.11}, "bader_charges_from_the_first_layer_up_e": [-0.1], "Hirshfeld_moments_from_the_first_layer_up_muB": [0.0], "work_function_eV": 3.77, "atoms_ang": ["Zr 0.000 0.000 2.000", "N 2.244 0.449 2.000", "N 0.000 0.000 4.289", "Zr 2.244 0.449 4.289", "Zr 0.000 0.000 6.590", "N 2.244 0.449 6.582", "N 0.000 0.000 8.861", "Zr 2.244 0.449 8.876", "Zr 0.000 0.000 11.149", "N 2.244 0.449 11.175", "N 0.000 0.000 13.423", "Zr 2.244 0.449 13.462", "Zr 0.000 0.000 15.722", "N 2.244 0.449 15.812", "Zr 2.244 0.449 18.078", "N 0.000 0.000 17.949", "Pb 0.000 0.000 20.728"]}, "with 2 layers": {"neighbours_beneath_from_the_first_layer_up": ["1 Zr at 3.17 Å, and straight above Zr at a depth of 3.17 Å", "1 Pb at 3.17 Å and 1 Pb at 3.18 Å"], "bader_charges_from_the_first_layer_up_e": [-0.23, 0.05], "Hirshfeld_moments_from_the_first_layer_up_muB": [0.0, 0.0], "work_function_eV": 3.69, "atoms_ang": ["Zr 0.000 0.000 2.000", "N 2.244 0.449 2.000", "N 0.000 0.000 4.289", "Zr 2.244 0.449 4.289", "Zr -0.001 0.000 6.587", "N 2.243 0.448 6.584", "N -0.002 -0.001 8.853", "Zr 2.242 0.448 8.880", "Zr -0.003 -0.002 11.139", "N 2.241 0.447 11.182", "N -0.004 -0.002 13.413", "Zr 2.240 0.446 13.467", "Zr -0.005 -0.002 15.718", "N 2.239 0.446 15.801", "Zr 2.237 0.449 18.016", "N -0.005 -0.005 17.982", "Pb 2.273 0.309 21.182", "Pb 3.607 -0.582 23.916"]}, "with 3 layers": {"neighbours_beneath_from_the_first_layer_up": ["1 N at 3.21 Å and 2 Zr at 3.43 Å", "2 Pb at 3.45 Å, 1 Pb at 3.96 Å and 1 Pb at 3.97 Å", "2 Pb at 3.39 Å and 2 Pb at 3.80 Å, and straight above Pb at a depth of 5.61 Å"], "bader_charges_from_the_first_layer_up_e": [-0.18, 0.03, 0.0], "Hirshfeld_moments_from_the_first_layer_up_muB": [0.0, 0.0, 0.0], "work_function_eV": 4.07, "atoms_ang": ["Zr 0.000 0.000 2.000", "N 2.244 0.449 2.000", "N 0.000 0.000 4.289", "Zr 2.244 0.449 4.289", "Zr 0.000 0.000 6.584", "N 2.244 0.449 6.586", "N 0.000 0.000 8.852", "Zr 2.244 0.449 8.881", "Zr 0.000 0.000 11.141", "N 2.244 0.449 11.180", "N -0.001 0.000 13.419", "Zr 2.243 0.449 13.458", "Zr -0.007 0.004 15.730", "N 2.239 0.451 15.803", "Zr 2.234 0.455 18.049", "N 0.002 -0.002 17.954", "Pb 1.861 -1.246 21.009", "Pb 4.597 -1.126 23.875", "Pb 6.463 -0.425 26.619"]}}, "notes_on_the_results": {"doubts": ["The program questioned the state or energy of the stack of 3 in r²SCAN+rVV10 (density_in_vacuum), the stack of 3 in PBEsol (density_in_vacuum), the stack of 3 in rev-vdW-DF2 (density_in_vacuum), the stack of 3 in RPBE (density_in_vacuum), the free atom in PBEsol (fractionally_occupied_shell) and the free atom in rev-vdW-DF2 (fractionally_occupied_shell).", "With the stack of 2, a layer moved from r²SCAN+rVV10's structure by 1.6 Å in PBEsol and 1.5 Å in rev-vdW-DF2, so that energy is of another structure, which also affects any that is counted from it.", "With the stack of 3, a layer moved from r²SCAN+rVV10's structure by 1.0 Å in PBEsol, so that energy is of another structure, which also affects any that is counted from it."]}, "run_times": ["r²SCAN+rVV10 relaxation of a clean slab (16 atoms): 335 s on 16 vCPUs (Intel Xeon).", "r²SCAN+rVV10 relaxation of whole layers, with the search for lower states, in the DFT code, 15 runs (17 to 19 atoms): 129 to 1,623 s each on 16 vCPUs (AMD EPYC, Intel Xeon).", "r²SCAN+rVV10 relaxation of whole layers from a shifted start, with no symmetry, in the DFT code, 7 runs (17 to 19 atoms): 139 to 683 s each on 16 vCPUs (AMD EPYC, Intel Xeon).", "PBEsol relaxation of a clean slab (16 atoms): 60 s on 16 vCPUs (Intel Xeon).", "PBEsol relaxation of whole layers, with the search for lower states, in the DFT code, 4 runs (17 to 19 atoms): 147 to 484 s each on 16 vCPUs (AMD EPYC, Intel Xeon).", "PBEsol relaxation of whole layers from a shifted start, with no symmetry, in the DFT code, 4 runs (17 to 19 atoms): 165 to 315 s each on 16 vCPUs (Intel Xeon).", "rev-vdW-DF2 relaxation of a clean slab (16 atoms): 21 s on 16 vCPUs (AMD EPYC).", "rev-vdW-DF2 relaxation of whole layers, with the search for lower states, in the DFT code, 4 runs (17 to 19 atoms): 87 to 829 s each on 16 vCPUs (AMD EPYC, Intel Xeon).", "rev-vdW-DF2 relaxation of whole layers from a shifted start, with no symmetry, in the DFT code, 4 runs (17 to 19 atoms): 57 to 247 s each on 16 vCPUs (AMD EPYC, Intel Xeon).", "RPBE relaxation of a clean slab (16 atoms): 52 s on 16 vCPUs (Intel Xeon).", "RPBE relaxation of whole layers, with the search for lower states, in the DFT code, 4 runs (17 to 19 atoms): 80 to 629 s each on 16 vCPUs (AMD EPYC, Intel Xeon).", "RPBE relaxation of whole layers from a shifted start, with no symmetry, in the DFT code, 4 runs (17 to 19 atoms): 84 to 196 s each on 16 vCPUs (AMD EPYC, Intel Xeon).", "r²SCAN+rVV10 single point of a clean slab, with the search for lower states, in the DFT code (16 atoms): 161 s on 16 vCPUs (AMD EPYC).", "r²SCAN+rVV10 states of a free atom in the DFT code (1 atoms): 174 s on 8 vCPUs (AMD EPYC).", "r²SCAN+rVV10 relaxation of a bulk metal in the DFT code (1 atoms): 10 s on 8 vCPUs (AMD EPYC).", "PBEsol single point of a clean slab, with the search for lower states, in the DFT code (16 atoms): 219 s on 16 vCPUs (Intel Xeon).", "PBEsol states of a free atom in the DFT code (1 atoms): 90 s on 8 vCPUs (AMD EPYC).", "PBEsol relaxation of a bulk metal in the DFT code (1 atoms): 10 s on 8 vCPUs (AMD EPYC).", "rev-vdW-DF2 single point of a clean slab, with the search for lower states, in the DFT code (16 atoms): 340 s on 16 vCPUs (Intel Xeon).", "rev-vdW-DF2 states of a free atom in the DFT code (1 atoms): 73 s on 8 vCPUs (AMD EPYC).", "rev-vdW-DF2 relaxation of a bulk metal in the DFT code (1 atoms): 9 s on 8 vCPUs (AMD EPYC).", "RPBE single point of a clean slab, with the search for lower states, in the DFT code (16 atoms): 247 s on 16 vCPUs (Intel Xeon).", "RPBE states of a free atom in the DFT code (1 atoms): 71 s on 8 vCPUs (AMD EPYC).", "RPBE relaxation of a bulk metal in the DFT code (1 atoms): 18 s on 8 vCPUs (AMD EPYC)."]}